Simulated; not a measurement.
{"material": "amorphous Al₆₉Sr₂₅Si₆ oxide", "family": "silicate, aluminate and oxynitride glasses", "design": {"Al": 69, "Mg": 0, "Sr": 25, "La": 0, "Y": 0, "Sc": 0, "Ta": 0, "Ti": 0, "nitrogen": 0}, "nominal_atomic_percent": {"Al": 28.69, "Sr": 10.39, "Si": 2.5, "O": 58.42}, "method": "One small cell of this glass, which a learned potential quenched from the melt. r²SCAN in the DFT code relaxed the atoms without spin, in a cell whose volume the potential had set, and HSE06 was run on the result. A gap lies between a cell's highest filled and lowest empty levels at Γ, so tail and defect states count. The formation energy is from the elements' crystals and O₂ and N₂ molecules, with no correction. The quench is many orders of magnitude faster than any real melt's, and the glass has no hydrogen or pores, so a deposited film may be denser or lighter. This composition may crystallise or unmix when it is really melted.", "check_against_measurements": "None of these values has been checked against measurements.", "atoms_in_the_cell": {"Al": 22, "O": 45, "Si": 2, "Sr": 8}, "shows_crystalline_order": false, "formation_energy_ev_per_atom": -3.166, "r2scan_gap_ev": 4.29, "hse06_gap_ev": 5.332, "relaxation": {"converged": true, "steps": 8, "energy_change_ev": -0.06, "largest_force_left_ev_per_angstrom": 0.032}, "structure_from_the_learned_potential": {"cubic_cell_side_angstrom": 10.182, "positions_angstrom": {"Al": [[7.189, 1.857, 5.467], [5.521, 4.1, 9.572], [2.198, 6.976, 2.927], [4.14, 5.882, 5.028], [0.549, 5.61, 9.316], [1.857, 4.126, 4.061], [9.76, 0.007, 6.677], [1.799, 1.274, 3.101], [4.13, 9.21, 3.523], [0.841, 1.219, 9.152], [9.958, 9.316, 3.496], [3.198, 6.532, 9.989], [1.523, 8.674, 8.405], [7.468, 4.278, 1.312], [8.139, 2.0, 0.271], [1.788, 2.288, 6.169], [5.614, 7.302, 8.433], [7.038, 10.101, 2.586], [4.02, 9.193, 6.61], [0.533, 3.405, 1.21], [2.927, 4.555, 7.753], [7.731, 6.18, 9.224]], "O": [[3.751, 4.977, 9.275], [7.792, 5.986, 0.782], [0.242, 0.646, 2.866], [5.599, 2.101, 6.242], [3.646, 7.417, 3.954], [1.23, 4.593, 8.081], [0.964, 3.688, 5.538], [8.925, 3.099, 1.47], [4.238, 0.376, 7.761], [5.038, 2.532, 8.911], [1.55, 3.052, 2.653], [1.284, 5.754, 3.794], [6.884, 1.074, 3.918], [9.22, 5.818, 8.448], [8.489, 6.159, 5.095], [7.588, 3.618, 5.434], [9.781, 9.147, 5.249], [0.768, 1.331, 7.266], [5.576, 9.05, 2.505], [8.323, 1.006, 6.461], [7.214, 0.678, 0.995], [3.275, 5.71, 6.508], [2.419, 8.57, 6.932], [0.892, 8.128, 2.826], [3.611, 4.449, 4.12], [9.259, 1.215, 9.373], [7.452, 4.81, 3.065], [3.214, 2.828, 7.15], [5.269, 7.978, 6.893], [1.318, 2.518, 10.14], [1.797, 9.978, 9.532], [2.407, 1.615, 4.719], [5.912, 5.855, 4.849], [7.235, 7.852, 8.898], [10.019, 8.958, 7.933], [1.622, 7.07, 9.251], [4.54, 9.814, 5.066], [0.474, 5.113, 0.79], [3.241, 0.306, 2.578], [4.431, 7.74, 9.653], [5.662, 4.216, 1.161], [3.085, 6.56, 1.514], [7.394, 3.44, 9.705], [6.17, 5.555, 8.621], [8.327, 8.878, 2.837]], "Si": [[7.363, 5.056, 4.678], [4.605, 1.926, 7.498]], "Sr": [[4.643, 2.24, 3.849], [4.19, 0.025, 0.144], [9.376, 6.345, 2.624], [7.223, 8.342, 5.472], [8.815, 9.116, 10.138], [9.176, 3.416, 7.455], [0.701, 6.596, 6.14], [5.483, 6.482, 2.127]]}}, "structure_relaxed_by_dft": {"cubic_cell_side_angstrom": 10.182, "positions_angstrom": {"Al": [[7.2, 1.862, 5.466], [5.515, 4.115, 9.565], [2.187, 6.979, 2.911], [4.127, 5.876, 5.033], [0.548, 5.584, 9.311], [1.868, 4.133, 4.06], [9.762, 0.014, 6.673], [1.784, 1.251, 3.12], [4.137, 9.202, 3.534], [0.859, 1.215, 9.16], [9.951, 9.324, 3.483], [3.18, 6.544, 9.974], [1.511, 8.67, 8.386], [7.479, 4.277, 1.3], [8.17, 2.005, 0.274], [1.791, 2.275, 6.163], [5.614, 7.324, 8.453], [7.05, 10.106, 2.586], [4.016, 9.19, 6.614], [0.588, 3.389, 1.214], [2.91, 4.557, 7.742], [7.728, 6.194, 9.254]], "O": [[3.737, 4.988, 9.26], [7.822, 5.986, 0.8], [0.233, 0.64, 2.82], [5.598, 2.074, 6.233], [3.627, 7.416, 3.952], [1.208, 4.569, 8.065], [0.974, 3.672, 5.522], [8.965, 3.119, 1.453], [4.195, 0.387, 7.76], [5.044, 2.542, 8.897], [1.587, 3.028, 2.673], [1.285, 5.753, 3.79], [6.892, 1.07, 3.928], [9.212, 5.822, 8.475], [8.478, 6.158, 5.079], [7.559, 3.634, 5.447], [9.769, 9.179, 5.233], [0.785, 1.325, 7.28], [5.593, 9.05, 2.537], [8.345, 1.049, 6.473], [7.236, 0.693, 1.007], [3.243, 5.729, 6.505], [2.408, 8.579, 6.914], [0.877, 8.122, 2.824], [3.621, 4.433, 4.133], [9.285, 1.204, 9.39], [7.437, 4.786, 3.069], [3.226, 2.848, 7.117], [5.284, 7.996, 6.909], [1.379, 2.486, 10.158], [1.778, 9.947, 9.54], [2.391, 1.522, 4.75], [5.902, 5.874, 4.841], [7.217, 7.868, 8.977], [10.007, 8.951, 7.916], [1.604, 7.055, 9.221], [4.565, 9.789, 5.073], [0.536, 5.101, 0.79], [3.237, 0.285, 2.583], [4.395, 7.764, 9.627], [5.67, 4.247, 1.146], [3.096, 6.591, 1.503], [7.405, 3.441, 9.717], [6.172, 5.575, 8.639], [8.333, 8.873, 2.823]], "Si": [[7.348, 5.059, 4.67], [4.597, 1.927, 7.489]], "Sr": [[4.617, 2.219, 3.883], [4.128, 0.039, 0.151], [9.381, 6.321, 2.634], [7.169, 8.36, 5.419], [8.842, 9.125, 10.157], [9.162, 3.43, 7.448], [0.696, 6.632, 6.128], [5.487, 6.471, 2.119]]}}, "run_times": ["a learned potential's quench at 7 K/ps in LAMMPS, 4 melts to a run, 4 runs (397 to 399 atoms): 2,325 to 3,598 s each on 4 vCPUs (AMD EPYC, Intel Xeon).", "a learned potential's quench of 6 small cells in LAMMPS (77 atoms): 228 s on 4 vCPUs (AMD EPYC).", "r²SCAN relaxation, 6 runs (77 to 82 atoms): 25 to 103 s each on 16 vCPUs (AMD EPYC, Intel Xeon).", "r²SCAN single point, 6 runs (77 to 82 atoms): 7 to 16 s each on 16 vCPUs (AMD EPYC, Intel Xeon).", "HSE06 single point, 6 runs (77 to 82 atoms): 13 to 70 s each on 16 vCPUs (AMD EPYC, Intel Xeon)."]}